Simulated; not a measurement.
{"step": "CH2NH* → CHNH* + H*", "face": "MnP-type RhSi(011)", "method": "r²SCAN+rVV10 single points in two plane-wave PAW programs, our DFT code and VASP 6.6.1 (at 600 eV, mostly on its GW or hard potentials, with real-space projectors and from a rough start in RPBE), on a saddle and the minima on its two sides, as rev-vdW-DF2 made them from a learned potential's path. They share the slab of 96 atoms, the k-mesh and the smearing. Both values are without spin, so that they can be compared. rev-vdW-DF2 found no moment at the saddle, though r²SCAN may have a lower, magnetic state. The minima needn't be the lowest states of the reactants and products, and a star marks what is adsorbed. This tests the programs, and says nothing of the functional's own error.", "bonded": {"before": "C to 1 Rh; N to 1 Si", "top": "C to 1 Rh; H to 1 Si; N to 1 Si", "after": "C to 1 Rh; H to 1 Si; N to 1 Si"}, "top_above_the_minimum_before_it_eV": {"our DFT code": 0.686, "VASP": 0.685, "difference": "0.001 eV, 0.1% of their mean size"}, "top_above_the_minimum_after_it_eV": {"our DFT code": 0.784, "VASP": 0.788, "difference": "0.004 eV, 0.5% of their mean size"}, "run_times": ["r²SCAN+rVV10 single point on a slab in our DFT code, with a search for lower electronic states, 3 runs (101 atoms): 136 to 165 s each on 16 vCPUs (AMD EPYC)."]}